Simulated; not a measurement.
{"series": "Adsorption of EtOH on TiN(111), beyond DFT", "what_changes": "how the surface is ended", "about": "These values are gathered from the members' own records, and the series may have further members that aren't given here. A pair of members is compared in the methods that have both. The methods disagree on it if two put it in opposite orders, each by more than any stated margin, and it's otherwise too close to tell if one is within that margin. Signs are counted likewise. A percentage is null where the mean size is within the margin. Agreement between methods doesn't show that they're right.", "quantities": [{"quantity": "adsorption energy, in eV", "methods_and_checks": ["Plane-wave PAW DFT, with one adsorbate in a periodic slab's cell. A learned potential proposed the poses, r²SCAN+rVV10 relaxed the best, and the other functionals took its lowest structure, which they relaxed again on metals and left as it was elsewhere, so another form may be lower in them. Each value is for the lowest structure found in which the adsorbate stays whole, counted from the clean slab and the free adsorbate, and is negative for binding. A member that reacted in every start, or in effect in its lowest structure, is missing. Reactions weren't searched for and no barrier was calculated, so a member with no remark on a lower product may be only metastable too. Members can also differ in their cell, as each one's coverage shows, and unlike surfaces in their slab's thickness and in how fully they're ended. The methods beyond DFT are single points on r²SCAN+rVV10's structures. The RPA takes the whole slab and PBEsol's orbitals, and rSE adds renormalised single excitations. A CCSD(T)-corrected value is RPA+rSE's on the slab, or failing that r²SCAN+rVV10's, plus CCSD(T)'s difference from it on a capped cluster."], "members": [{"member": "TiN(111), with a full layer of NH in the places of the next N", "note": "1.1 per nm²; hydrogen-bonded; in r²SCAN+rVV10 its class is unchecked against measurements; in RPA its class is unchecked against measurements", "RPA": -0.36, "r²SCAN+rVV10": -0.49, "rev-vdW-DF2": -0.4, "vdW-DF2": -0.36}, {"member": "TiN(111), with a full layer of O in the places of the next N", "note": "1.1 per nm²; O bonded to the surface's Ti at 2.18 Å; in r²SCAN+rVV10 its class is unchecked against measurements; its own record has a doubt; in RPA its class is unchecked against measurements", "RPA": -0.39, "r²SCAN+rVV10": -0.54, "rev-vdW-DF2": -0.42, "vdW-DF2": -1.06}, {"member": "TiN(111), with a full layer of O in the places of the next N, and H on one O in three", "note": "1.1 per nm²; hydrogen-bonded; in r²SCAN+rVV10 its class is unchecked against measurements; in RPA its class is unchecked against measurements", "RPA": -0.65, "r²SCAN+rVV10": -0.79, "rev-vdW-DF2": -0.74, "vdW-DF2": -0.67}], "agreement": {"margin": 0.05, "all methods": {"on_each_member's_sign": {"agree": 3, "disagree": 0}, "on_each_pair's_order": {"agree": 1, "disagree": 1, "too_close_to_tell": 1}}, "r²SCAN+rVV10 against RPA": {"on_each_member's_sign": {"agree": 3, "disagree": 0}, "on_each_pair's_order": {"agree": 2, "disagree": 0, "too_close_to_tell": 1}, "mean_difference": -0.14, "mean_absolute_difference_as_percent_of_the_mean_size": 30.0, "mean_absolute_difference_in_changes_between_members_as_percent_of_their_mean_size": 6.9}, "rev-vdW-DF2 against RPA": {"on_each_member's_sign": {"agree": 3, "disagree": 0}, "on_each_pair's_order": {"agree": 2, "disagree": 0, "too_close_to_tell": 1}, "mean_difference": -0.0533, "mean_absolute_difference_as_percent_of_the_mean_size": 11.4, "mean_absolute_difference_in_changes_between_members_as_percent_of_their_mean_size": 20.7}, "vdW-DF2 against RPA": {"on_each_member's_sign": {"agree": 3, "disagree": 0}, "on_each_pair's_order": {"agree": 1, "disagree": 1, "too_close_to_tell": 1}, "mean_difference": -0.23, "mean_absolute_difference_as_percent_of_the_mean_size": 49.3, "mean_absolute_difference_in_changes_between_members_as_percent_of_their_mean_size": 231.0}}}]}